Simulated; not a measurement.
{"formula": "YCoSi2", "space_group": "P2_1/m", "property": "plasma frequency and Fermi velocity", "method": {"name": "r²SCAN", "program": "The DFT code and BoltzTraP2 26.3.1", "known_error": "In our tests on 28 metals, its plasma frequencies missed the measured ones by 13% in the median and were mostly too high, most of all in the magnets Fe and FeSn, at 1.7 and 2.6 times the measured."}, "notes": ["BoltzTraP2 interpolated the bands from 1203 irreducible k-points. The sums over the Fermi surface are at 300 K, without spin–orbit coupling. The plasma frequency is Drude's, unscreened. All electrons are taken to have one mean free path λ, which isn't calculated. Correlations that make electrons heavier are left out.", "These are the figures of the magnetic order that is given, and can change much with that order.", "The remaining notes are on the crystal's structure and ground state.", "r²SCAN can give a metal moments that are too large, or that the real one lacks, and can choose the wrong order."], "values": {"plasma_frequency_eV": 3.67, "rms_fermi_velocity_1e5_m_per_s": 4.81, "resistivity_times_mean_free_path_1e-16_ohm_m2": 18.4, "lowest_plasma_frequency_eV": 2.76, "highest_plasma_frequency_eV": 4.52, "resistivity_times_mean_free_path_along_best_axis_1e-16_ohm_m2": 12.5, "resistivity_times_mean_free_path_along_worst_axis_1e-16_ohm_m2": 30.8, "spin_polarisation_of_current_percent": 23}, "structure": {"cell": {"a": 4.218, "b": 3.953, "c": 7.949, "beta": 103.17}, "sites": [["Y", "2e", 0.1011, 0.25, 0.2053], ["Co", "2e", 0.3778, 0.25, 0.6163], ["Si", "2e", 0.4563, 0.25, 0.907], ["Si", "2e", 0.8224, 0.25, 0.5067]], "relaxed_in": "r²SCAN", "starting_structure": "a guess, made by putting other elements into another crystal's structure, and relaxing or resizing it with learned potentials"}, "ground_state": {"method": "r²SCAN", "program": "dft", "energy_above_hull_meV_per_atom": 0, "magnetic_order": "ferromagnetic"}, "notes_on_the_results": {"notes": ["The plasma frequency is 4.52 eV along b, 3.54 along a and 2.76 normal to the ab plane, with a root mean square of 3.67.", "The resistivity times λ is 12.5 × 10⁻¹⁶ Ω m² along b, 19.8 along a and 30.8 normal to the ab plane, with a harmonic mean of 18.4.", "The mean plasma frequency is 2.88 eV for the majority spin and 2.29 eV for the minority spin, which add in squares. In these sums the two spins have 0.24 and 0.12 states per eV and atom, with root-mean-square velocities of 4.62 and 5.15 × 10⁵ m/s. With one relaxation time, the current's spin polarisation is 23%, in favour of the majority spin."]}, "run_times": {"this_property": ["r²SCAN single point with band energies, 6 runs (8 atoms, 672 k-points, spin-polarised): from 20 s (bands at 170 k-points) to 28 s (bands at 320 k-points) on 16 vCPUs (AMD EPYC), summing to 2.4 min.", "BoltzTraP2, band interpolation and Boltzmann transport, 3 runs (8 atoms, 9 bands): from 5 s (170 irreducible k-points) to 12 s (1,203 irreducible k-points) on 4 vCPUs (AMD EPYC), summing to 23 s.", "Together these used 40 vCPU-minutes."]}}